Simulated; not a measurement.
{"property": "segregation of a dopant, solute or vacancy to a planar fault", "host": "Nb", "host_structure": "bcc", "fault": "coherent twin boundary on (1 1 2)", "guest": "Mn on a site of Nb", "series": ["Guests on sites of Nb at the coherent twin boundary on (1 1 2) in bcc Nb"], "definition": "A segregation energy is that of the cell with the guest at a site, less that with it at the reference, 8.8 Å from the fault's middle. A negative one means that the fault binds the guest. The crystal is mirrored across the boundary. As the clean fault relaxed, its two sides moved 0.5 Å sideways from the ideal structure's.", "method": "r²SCAN, with plane waves and PAW, in a fixed periodic cell of 156 sites, in which the faults lie 18 Å apart and the guest 9.3 Å from its images. The learned potential PET-MAD, which knows no charge, relaxed 15 starts, with the guest or its neighbours pushed off each site. r²SCAN relaxed every atom, from each ideal site, keeping each start's symmetry, with each grain's centre held sideways. The plane waves faded out smoothly about a cutoff of 480 eV, with Gaussian smearing of 0.2 eV, and energies are taken to zero width. It was relaxed on 4×4×1 k-points, and its energy is on 7×6×2 (generalised). The DFT code's search for lower electronic states ran on each final structure, on the coarser mesh, and included magnetic ones. PBEsol and RPBE repeated the main sites as single points on r²SCAN's structures, at 360 and 360 eV. The structures were scaled by 0.991 for PBEsol and 1.008 for RPBE, which brings the pure host to that functional's own volume. There is no spin–orbit coupling, and no vibration or temperature. Neighbours are listed out to 3.49 Å, or to 1.22 times the nearest one's distance if that is more.", "known_errors": "These segregation energies haven't been checked against measurements. Wider or longer cells, or denser k-meshes, moved the energies of ten substitutional solutes in nonmagnetic elemental metals by 0.005 eV (5%) on average, and at most by 0.02. Larger cells weren't tried in compounds. A search with three times the starts and no symmetry changed one of 13 cases drawn at random, none of them an interstitial, by over 0.01 eV. That was Ni in TiN, by 0.06, which can leave its site in several directions. A metal's expansion is an estimate, corrected by the finer mesh's stress and a guessed stiffness, and can differ by 0.05 Å from its relaxed structure's.", "doubts": ["Some of these results are doubtful; see the notes after them."], "segregation_energy_on_the_site_nearest_the_fault's_middle_eV": {"r2SCAN": -0.082, "PBEsol": -0.006, "RPBE": -0.046}, "agreement": "A method is within 0.01 of zero, so the sign is unsure. They span 0.076, or 170% of their mean size.", "sites": [{"height_ang": -0.68, "segregation_energy_eV": {"r2SCAN": -0.082, "PBEsol": -0.006, "RPBE": -0.046}, "r2SCAN": {"without_the_guest": {"neighbours_ang": "1 Nb at 2.805, 2 Nb at 2.842, 2 Nb at 2.861, 1 Nb at 2.908, 4 Nb at 3.060, 1 Nb at 3.242, 2 Nb at 3.380", "bader_charge_e": 0.01}, "neighbours_ang": "1 Nb at 2.801, 2 Nb at 2.812, 1 Nb at 2.854, 2 Nb at 2.862, 2 Nb at 3.026, 2 Nb at 3.037, 1 Nb at 3.176, 2 Nb at 3.357", "move_off_the_site_ang": 0.04, "bader_charge_e": -0.33, "moment_muB": 3.38, "segregation_on_the_coarser_mesh_eV": -0.067}}, {"height_ang": -2.06, "segregation_energy_eV": {"r2SCAN": 0.08, "PBEsol": 0.063, "RPBE": 0.045}, "r2SCAN": {"without_the_guest": {"neighbours_ang": "1 Nb at 2.805, 1 Nb at 2.829, 4 Nb at 2.844, 2 Nb at 2.861, 1 Nb at 3.287, 2 Nb at 3.299, 2 Nb at 3.380", "bader_charge_e": -0.03}, "neighbours_ang": "1 Nb at 2.794, 2 Nb at 2.816, 1 Nb at 2.834, 1 Nb at 2.842, 3 Nb at 2.871, 1 Nb at 3.163, 2 Nb at 3.242, 2 Nb at 3.362", "move_off_the_site_ang": 0.09, "bader_charge_e": -0.37, "moment_muB": 3.32, "segregation_on_the_coarser_mesh_eV": 0.081}}, {"height_ang": -3.38, "segregation_energy_eV": {"r2SCAN": 0.058}, "r2SCAN": {"without_the_guest": {"neighbours_ang": "2 Nb at 2.846, 1 Nb at 2.851, 2 Nb at 2.861, 2 Nb at 2.866, 1 Nb at 2.908, 1 Nb at 3.242, 2 Nb at 3.289, 2 Nb at 3.299, 1 Nb at 3.320", "bader_charge_e": 0.02}, "neighbours_ang": "2 Nb at 2.845, 1 Nb at 2.850, 1 Nb at 2.861, 3 Nb at 2.867, 1 Nb at 2.897, 1 Nb at 3.192, 2 Nb at 3.236, 2 Nb at 3.259, 1 Nb at 3.287", "move_off_the_site_ang": 0.02, "bader_charge_e": -0.34, "moment_muB": 3.34, "segregation_on_the_coarser_mesh_eV": 0.061}}, {"height_ang": -7.44, "segregation_energy_eV": {"r2SCAN": -0.026}, "r2SCAN": {"without_the_guest": {"neighbours_ang": "5 Nb at 2.859, 3 Nb at 2.866, 1 Nb at 3.295, 4 Nb at 3.304, 1 Nb at 3.319", "bader_charge_e": 0.0}, "neighbours_ang": "1 Nb at 2.855, 5 Nb at 2.861, 2 Nb at 2.868, 1 Nb at 3.252, 2 Nb at 3.258, 2 Nb at 3.268, 1 Nb at 3.276", "move_off_the_site_ang": 0.0, "bader_charge_e": -0.36, "moment_muB": 3.37, "segregation_on_the_coarser_mesh_eV": -0.027}}, {"height_ang": -8.78, "role": "the reference", "stands_at_eV": 0.0, "r2SCAN": {"without_the_guest": {"neighbours_ang": "8 Nb at 2.861, 6 Nb at 3.305", "bader_charge_e": 0.0}, "neighbours_ang": "6 Nb at 2.856, 2 Nb at 2.866, 6 Nb at 3.263", "move_off_the_site_ang": 0.0, "bader_charge_e": -0.36, "moment_muB": 3.34}}], "relaxation_volume_at_the_reference_from_the_cell's_pressure_r2SCAN_ang3": -3.9, "clean_fault_r2SCAN": {"energy_mJ_per_m2": 239, "expansion_along_the_normal_ang": 0.03, "volume_for_each_site_ang3": 18.06}, "perfect_crystal_r2SCAN": {"space_group": "Im-3m (229)", "unstrained_cell_to_which_the_indices_refer": {"a_ang": 3.304, "b_ang": 3.304, "c_ang": 3.304, "alpha": 90.0, "beta": 90.0, "gamma": 90.0}, "bulk_modulus_at_fixed_shape_and_sites_GPa": 174}, "structures_r2SCAN": {"about": "The atoms are those nearest the guest, in Å from it, with z along the fault's normal.", "cell_ang": [[0.0, -9.344, 0.0], [8.583, 4.672, 0.0], [0.0, 0.0, 35.13]], "at_a_height_of_-0.68_ang": ["Mn 0.000 0.000 0.000", "Nb -0.590 0.000 2.738", "Nb 0.843 -2.325 -1.337", "Nb 0.843 2.325 -1.337", "Nb -1.080 0.000 -2.642", "Nb 2.861 0.000 0.054", "Nb -2.863 0.000 0.037", "Nb 1.426 -2.290 1.371", "Nb 1.426 2.290 1.371", "Nb -1.426 2.296 1.385", "Nb -1.426 -2.296 1.385", "Nb 1.787 0.000 -2.625", "Nb -2.008 2.335 -1.334", "Nb -2.008 -2.335 -1.334", "Nb 2.294 0.000 2.798", "Nb -3.458 0.000 2.768", "Nb 3.706 -2.332 -1.326", "Nb 3.706 2.332 -1.326", "Nb -0.100 -2.332 -3.995", "Nb -0.100 2.332 -3.995", "Nb 0.010 4.672 0.042", "Nb 0.350 -2.321 4.081", "Nb 0.350 2.321 4.081", "Nb -3.934 0.000 -2.658", "Nb -4.286 2.335 1.398", "Nb -4.286 -2.335 1.398"], "at_the_reference": ["Mn 0.000 0.000 0.000", "Nb 0.950 0.000 2.692", "Nb -0.950 0.000 -2.692", "Nb 0.951 -2.335 -1.343", "Nb -0.951 2.335 1.343", "Nb 0.951 2.335 -1.343", "Nb -0.951 -2.335 1.343", "Nb 2.866 0.000 0.000", "Nb -2.866 0.000 0.000", "Nb 1.888 0.000 -2.658", "Nb -1.888 0.000 2.658", "Nb 1.888 -2.310 1.324", "Nb -1.888 2.310 -1.324", "Nb 1.888 2.310 1.324", "Nb -1.888 -2.310 -1.324", "Nb 0.000 -2.334 4.039", "Nb 0.000 -2.334 -4.039", "Nb 3.812 0.000 2.690", "Nb 0.000 2.334 4.039", "Nb 0.000 2.334 -4.039", "Nb -3.812 0.000 -2.690", "Nb 0.000 4.672 0.000", "Nb -3.821 2.338 1.335", "Nb 3.821 -2.338 -1.335", "Nb -3.821 -2.338 1.335", "Nb 3.821 2.338 -1.335"]}, "notes_on_the_results": {"doubts": ["The two farthest sites differ by 0.026 eV, or 32% of the largest energy near the fault, so the reference is that uncertain.", "In PBEsol the largest moments at the main sites are 1.6, 2.04 and 1.5 μB, unlike r²SCAN's, so its energies are of another magnetic state.", "In RPBE the largest moments at the main sites are 2.52, 2.71 and 2.47 μB, unlike r²SCAN's, so its energies are of another magnetic state."]}, "run_times": ["r²SCAN relaxation of the perfect crystal, in the DFT code (1 atoms): 10 s on 8 vCPUs (AMD EPYC).", "a search of a boundary's structures on the learned potential PET-MAD (26 atoms): 52 s on 16 vCPUs (AMD EPYC).", "r²SCAN relaxation of a fault, with single points of it and of the perfect crystal, in the DFT code (26 atoms): 2,596 s on 16 vCPUs (Intel Xeon).", "a search of a guest's sites and forms on the learned potential PET-MAD (156 atoms): 42 s on 16 vCPUs (Intel Xeon).", "r²SCAN runs of the wide cell without a guest, in the DFT code, 2 runs (156 atoms): 799 to 1,792 s each on 16 vCPUs (AMD EPYC 9755, Intel Xeon).", "r²SCAN relaxation and single point of a guest at one site, in the DFT code (156 atoms): 101 s on one H100.", "r²SCAN relaxation and single point of a guest at one site, in the DFT code, 4 runs (156 atoms): 1,700 to 4,062 s each on 32 vCPUs (AMD EPYC, AMD EPYC 9755, Intel Xeon).", "PBEsol search for the perfect crystal's volume, in the DFT code (1 atoms): 4 s on 8 vCPUs (AMD EPYC).", "PBEsol single points on r²SCAN's structures, in the DFT code (156 atoms): 2,227 s on 16 vCPUs (Intel Xeon Platinum 8488C).", "PBEsol single points on r²SCAN's structures, in the DFT code, 2 runs (156 atoms): 38 to 42 s each on one H100.", "RPBE search for the perfect crystal's volume, in the DFT code (1 atoms): 4 s on 8 vCPUs (AMD EPYC).", "RPBE single points on r²SCAN's structures, in the DFT code (156 atoms): 1,505 s on 16 vCPUs (Intel Xeon 6975P-C).", "RPBE single points on r²SCAN's structures, in the DFT code, 2 runs (156 atoms): 37 to 38 s each on one H100."]}